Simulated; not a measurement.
{"material": "R-3m Ba₃As₂O₈(0001) on R3m MoS₂(0001)", "family": "junctions of semiconductors and insulators", "design": {"substrate": "MoS2 R3m", "film": "Ba3As2O8", "fit": 1}, "method": "One abrupt interface between two stoichiometric slabs in vacuum, at 0 K, with the film strained to the substrate. Indices are on the axes of each space group's standard setting. Each crystal was relaxed beforehand in r²SCAN+rVV10 in VASP. The learned potential PET-MAD ranked its faces and endings, and with D3 chose the arrangement, and but for magnetic metals and some other magnets set the film's thinning and inner displacements and each slab's far face, which DFT holds as they are. r²SCAN+rVV10 in our DFT code (PAW, 480 eV, dipole correction) relaxed up to 6 Å on each side of the interface, and the same atoms of each slab alone, for up to three pairs of endings. The values are those of the pair with the highest work of separation less the cost of its two cuts, which is the potential's less what the bare slabs gain in DFT. Band edges are those of the unstrained bulk crystals in HSE06, plus any spin–orbit shift from r²SCAN in VASP, lined up by the atoms' potentials in each slab's middle, and followed to the interface along any field there.", "check_against_measurements": {"summary": "The valence offsets were compared with published measurements on 103 pairs, whatever face was measured, and the conduction offsets on 40, many of them derived from measured gaps. They were 0.91 and 0.93 eV off (root mean square). Half of the valence offsets were within 0.38 eV, but 19 missed by over 1 eV, and the worst by 3.9 eV. Sorted afterwards, those with a face that is said to be made neutral by a partly filled plane, or with a warning of a field, did no better than predicting no change, and those with a gap of over 6 eV were about 1.2 eV off. The work and the dipole are unchecked. About a fifth of the library was added after this comparison: most of its magnets, ordered alloys and semimetals, every crystal of over 24 atoms, and those with Pr, Nd or a noble gas.", "properties": {"valence offset": {"bar": "missed, with a mean error in a change of 0.92 eV, against a bar of 0.35 and 1.76 for predicting no change", "least_change_taken_as_resolved": "0.95 eV"}, "conduction offset": {"bar": "missed, with a mean error in a change of 0.70 eV, against a bar of 0.35 and 1.42 for predicting no change", "least_change_taken_as_resolved": "0.95 eV"}}}, "known_limit": "Our DFT code often warns that a k-mesh, which is shifted off Γ, lacks the crystal's symmetry. For 107 bulk crystals with that warning, the HSE06 gaps were within 0.1 eV of VASP's. Its effect on the slabs is untested.", "warnings": ["Nothing tests how far the two crystals would react in time, or whether this interface could be grown. Other faces, endings or oxygen contents can give very different values."], "substrate": {"formula": "MoS2", "space_group": "R3m", "lattice_lengths_A": [3.178, 3.178, 18.608], "face": "(0001)", "cells_in_the_ending": 1, "outer_planes_before_relaxing": "S, Mo at 1.6 Å", "on_the_relaxed_bare_face": "each element's outermost atom lies at a depth of 0.0 Å for S and 1.6 Å for Mo", "hse06_gap_eV": 1.41, "r2scan_rvv10_gap_without_spin_orbit_coupling_eV": 1.02, "spin_orbit_coupling_included": true, "bare_ionisation_energy_eV": 5.74, "bare_electron_affinity_eV": 4.33}, "film": {"formula": "Ba3As2O8", "space_group": "R-3m", "lattice_lengths_A": [5.752, 5.752, 21.204], "face": "(0001)", "cells_in_the_ending": 1, "outer_planes_before_relaxing": "Ba, O₃ at 0.6 Å, As at 1.1 Å, BaO₂ at 2.7 Å", "on_the_relaxed_bare_face": "each element's outermost atom lies at a depth of 0.0 Å for Ba, 0.5 Å for O and 1.1 Å for As", "note": "The lattice lengths are the unstrained crystal's, and the bare levels the strained film's.", "hse06_gap_eV": 6.27, "r2scan_rvv10_gap_without_spin_orbit_coupling_eV": 5.1, "spin_orbit_coupling_included": true, "bare_ionisation_energy_eV": 5.4, "bare_electron_affinity_eV": -0.87}, "fit": "1 cell of Ba₃As₂O₈(0001) on 3 of MoS₂(0001), with [11-20] along [10-10], in 26.2 Å² and 75 atoms; the film is strained by −4.3% and −4.3% in the plane and +3.4% along its normal", "values": {"valence_offset_eV": -0.07, "conduction_offset_eV": 4.79, "work_of_separation_J_per_m2": 0.34, "shortest_distance_across_A": 3.47, "interface_dipole_eV": -0.4, "alignment": "between types I and II, as the two valence edges are nearly level"}, "standard_errors": {}, "definitions": {"valence_offset_eV": "The film's valence edge less the substrate's.", "conduction_offset_eV": "The film's conduction edge less the substrate's.", "work_of_separation_J_per_m2": "The energy to part the interface into two relaxed slabs, with the film still strained.", "shortest_distance_across_A": "The shortest distance between an atom of the substrate and one of the film.", "interface_dipole_eV": "How far joining raises the film's levels against the substrate's, from where a common vacuum level puts them."}, "search": ["the learned potential PET-MAD, with D3's dispersion, relaxed 32 placings, and has a work of separation of 0.44 J/m² for this one", "MoS₂ ends, before relaxing and in one cell of its face, in S, Mo at 1.6 Å", "Ba₃As₂O₈ ends, before relaxing and in one cell of its face, in Ba, O₃ at 0.6 Å, As at 1.1 Å, BaO₂ at 2.7 Å"], "other_endings": [], "bonding": "shortest distance across 3.47 Å (Ba–S, the film's atom first); contacts within 1.17 times their covalent radii and 0.7 Å of both atoms' shortest: Ba–S 11.4 per nm² at 3.47–3.57 Å", "structure": {"cell_A": [[0.0, 5.504, 0.0], [-4.766, -2.752, 0.0], [0.0, 0.0, 57.6]], "symbols": "S Mo S S Mo S S Mo S S Mo S S Mo S S Mo S S Mo S S Mo S S Mo S S Mo S S Mo S S Mo S Ba O O O As O Ba O As O O O Ba Ba O O O As O Ba O As O O O Ba Ba O O O As O Ba O As O O O Ba", "substrate_atoms": 36, "positions_from_the_learned_potential_A": [[-1.59, 0.93, 6.52], [-1.59, 2.76, 8.07], [-1.59, 0.93, 9.63], [-3.18, 0.0, 12.66], [-3.18, 1.83, 14.22], [-3.18, 0.0, 15.77], [-3.18, 1.83, 18.87], [-1.59, 0.92, 20.42], [-3.18, 1.83, 21.97], [-1.58, 0.91, 25.0], [-1.58, 2.74, 26.56], [-1.58, 0.91, 28.11], [-3.18, -1.83, 6.52], [-3.18, 0.01, 8.07], [-3.18, -1.82, 9.63], [-0.0, 0.0, 12.66], [-0.0, 1.83, 14.22], [-4.77, -2.75, 15.77], [-4.77, -0.92, 18.87], [-3.18, -1.83, 20.42], [-4.77, -0.92, 21.97], [-3.17, 3.65, 25.0], [-3.17, -0.01, 26.55], [-3.17, 3.65, 28.1], [-0.0, 3.68, 6.52], [-0.0, 0.01, 8.07], [-0.0, 3.68, 9.63], [-1.59, 2.75, 12.66], [-1.59, 4.59, 14.22], [-1.59, 2.75, 15.77], [-1.59, 4.59, 18.87], [-0.0, 3.67, 20.42], [-1.59, 4.59, 21.97], [-4.76, 0.91, 25.0], [-4.76, 2.74, 26.56], [-4.76, 0.91, 28.11], [-4.73, 2.6, 51.08], [-4.76, -0.13, 50.58], [-2.36, 3.94, 50.58], [-2.31, 1.23, 50.59], [-1.56, 2.6, 49.96], [-4.74, 2.59, 48.51], [-3.14, -0.15, 48.43], [-1.56, 2.59, 48.26], [-4.73, 2.6, 46.82], [-1.54, -0.21, 46.21], [-3.9, 1.26, 46.21], [-4.0, -1.51, 46.21], [-1.56, 2.6, 45.62], [-3.15, -0.15, 43.9], [-3.16, 2.66, 43.31], [-0.81, 1.18, 43.31], [-0.7, 3.96, 43.31], [-4.73, 2.6, 42.69], [-3.15, -0.15, 41.22], [-1.56, 2.6, 41.11], [-4.74, 2.6, 41.0], [-3.15, -0.15, 39.53], [-4.72, -0.21, 38.91], [-2.31, 4.02, 38.91], [-2.41, 1.24, 38.91], [-4.73, 2.6, 38.31], [-1.56, 2.6, 36.6], [-1.58, -0.15, 36.05], [-3.93, 1.21, 36.05], [-3.93, -1.51, 36.04], [-3.15, -0.15, 35.43], [-1.56, 2.6, 33.99], [-4.74, 2.6, 33.79], [-3.14, -0.15, 33.75], [-1.56, 2.6, 32.29], [-3.12, 2.56, 31.68], [-0.74, 1.26, 31.68], [-0.81, 3.97, 31.67], [-3.15, -0.15, 31.13]], "relaxed_positions_A": [[-1.59, 0.93, 6.52], [-1.59, 2.76, 8.07], [-1.59, 0.93, 9.63], [-3.18, 0.0, 12.66], [-3.18, 1.83, 14.22], [-3.18, 0.0, 15.77], [-3.18, 1.83, 18.87], [-1.59, 0.92, 20.42], [-3.18, 1.83, 21.97], [-1.58, 0.9, 25.05], [-1.58, 2.73, 26.6], [-1.58, 0.9, 28.16], [-3.18, -1.83, 6.52], [-3.18, 0.01, 8.07], [-3.18, -1.82, 9.63], [0.0, 0.0, 12.66], [0.0, 1.83, 14.22], [-4.77, -2.75, 15.77], [-4.77, -0.92, 18.87], [-3.18, -1.83, 20.42], [-4.77, -0.92, 21.97], [-3.17, 3.65, 25.05], [-3.17, -0.02, 26.6], [-3.17, 3.64, 28.16], [-0.0, 3.68, 6.52], [-0.0, 0.01, 8.07], [-0.0, 3.68, 9.63], [-1.59, 2.75, 12.66], [-1.59, 4.59, 14.22], [-1.59, 2.75, 15.77], [-1.59, 4.59, 18.87], [0.0, 3.67, 20.42], [-1.59, 4.59, 21.97], [-4.76, 0.9, 25.05], [-4.76, 2.73, 26.6], [-4.76, 0.9, 28.16], [-4.73, 2.6, 51.09], [-4.76, -0.12, 50.59], [-2.36, 3.95, 50.59], [-2.32, 1.24, 50.6], [-1.56, 2.6, 49.96], [-4.74, 2.6, 48.51], [-3.14, -0.14, 48.44], [-1.56, 2.6, 48.27], [-4.73, 2.61, 46.82], [-1.54, -0.2, 46.22], [-3.9, 1.27, 46.22], [-4.0, -1.5, 46.22], [-1.56, 2.61, 45.63], [-3.15, -0.14, 43.91], [-3.16, 2.67, 43.32], [-0.81, 1.19, 43.32], [-0.7, 3.97, 43.32], [-4.73, 2.61, 42.7], [-3.15, -0.15, 41.23], [-1.56, 2.61, 41.12], [-4.74, 2.61, 41.0], [-3.15, -0.14, 39.53], [-4.72, -0.2, 38.91], [-2.31, 4.03, 38.91], [-2.41, 1.25, 38.91], [-4.73, 2.61, 38.32], [-1.56, 2.61, 36.6], [-1.57, -0.14, 36.02], [-3.94, 1.22, 36.02], [-3.93, -1.51, 36.02], [-3.15, -0.14, 35.42], [-1.56, 2.61, 33.94], [-4.73, 2.61, 33.8], [-3.15, -0.14, 33.73], [-1.56, 2.61, 32.25], [-3.12, 2.59, 31.62], [-0.76, 1.26, 31.63], [-0.79, 3.98, 31.63], [-3.15, -0.14, 31.17]], "largest_force_eV_per_A": 0.057}, "notes_on_the_results": {"warnings": ["In the slab of Ba₃As₂O₈, the elements' potentials have shifted from the bulk's by amounts that differ by 0.31 eV, and their mean places its edges."]}, "run_times": ["structure search with the learned potential PET-MAD and D3 (75 atoms): 173 s on 16 vCPUs (AMD EPYC).", "r²SCAN+rVV10 potentials and edges of a bulk crystal in our DFT code, 2 runs (3 to 13 atoms): 8 to 9 s each on 16 vCPUs (AMD EPYC).", "HSE06 band edges of a bulk crystal in our DFT code, 2 runs (3 to 13 atoms): 15 to 17 s each on 16 vCPUs (AMD EPYC).", "r²SCAN+rVV10 relaxation of a slab in our DFT code, 3 runs (36 to 75 atoms): 19 to 313 s each on 16 vCPUs (AMD EPYC).", "r²SCAN+rVV10 single point of a slab in our DFT code, 3 runs (36 to 75 atoms): 39 to 262 s each on 16 vCPUs (AMD EPYC, Intel Xeon)."]}